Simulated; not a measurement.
{"solid": "ZnP2", "about": "A crystal that was tested as a rival to conductors in their atomic layer deposition. It may be unstable, or no solid at these temperatures. It was relaxed from 3 structures of databases, of which the lowest goes on, with no shaking. No other forms were searched, so this needn't be the lowest or the usual one.", "method": "Plane-wave PAW DFT, with no Hubbard U or spin–orbit coupling. rev-vdW-DF2 made the structures, and the other functionals are single points on those. Each energy had a search for lower electronic states, and is extrapolated to no smearing. optB88-vdW is close kin to rev-vdW-DF2, so their agreement shows little, and RPBE has no dispersion, which leaves layered and molecular crystals strained or unbound. Every functional's thermal terms come from rev-vdW-DF2's harmonic phonons (by phonopy), at a fixed volume, with no electronic, magnetic or configurational entropy. Melting, sublimation and other changes of phase are ignored.", "lab_check": "This sort of solid hasn't been checked against measurements here.", "formation_in_eV_an_atom": {"from": "solid Zn and black phosphorus", "static_energy": {"rev-vdW-DF2": -0.25, "r²SCAN+rVV10": -0.316, "optB88-vdW": -0.272, "RPBE": -0.298}, "agreement_on_that": "The methods agree on the sign, and range over 0.07 eV an atom, or 23% of their mean.", "enthalpy_at_298_K": {"rev-vdW-DF2": -0.248, "r²SCAN+rVV10": -0.314, "optB88-vdW": -0.27, "RPBE": -0.296}, "free_energy_at_200_°C": {"rev-vdW-DF2": -0.227, "r²SCAN+rVV10": -0.292, "optB88-vdW": -0.248, "RPBE": -0.275}, "free_energy_at_300_°C": {"rev-vdW-DF2": -0.222, "r²SCAN+rVV10": -0.288, "optB88-vdW": -0.244, "RPBE": -0.27}, "free_energy_at_400_°C": {"rev-vdW-DF2": -0.217, "r²SCAN+rVV10": -0.283, "optB88-vdW": -0.239, "RPBE": -0.265}}, "in_rev-vdW-DF2": {"space_group": "P4_12_12 (92)", "volume_in_Å³_an_atom": 19.92, "shortest_distances_in_Å": {"P–P": 2.187, "P–Zn": 2.356}, "structure": {"cell": {"a_Å": 5.078, "b_Å": 5.078, "c_Å": 18.544, "alpha": 90.0, "beta": 90.0, "gamma": 90.0}, "fractional_positions": "Zn 0.6532 0.1361 0.0503; Zn 0.3639 0.1532 0.3003; Zn 0.6361 0.8468 0.8003; Zn 0.1532 0.3639 0.6997; Zn 0.8468 0.6361 0.1997; Zn 0.3468 0.8639 0.5503; Zn 0.1361 0.6532 0.9497; Zn 0.8639 0.3468 0.4497; P 0.3191 0.8025 0.0590; P 0.6975 0.8191 0.3090; P 0.3025 0.1809 0.8090; P 0.8191 0.6975 0.6910; P 0.1809 0.3025 0.1910; P 0.6809 0.1975 0.5590; P 0.8025 0.3191 0.9410; P 0.1975 0.6809 0.4410; P 0.4928 0.4811 0.1260; P 0.0189 0.9928 0.3760; P 0.9811 0.0072 0.8760; P 0.9928 0.0189 0.6240; P 0.0072 0.9811 0.1240; P 0.5072 0.5189 0.6260; P 0.4811 0.4928 0.8740; P 0.5189 0.5072 0.3740"}, "other_forms": [{"space_group": "P2_1/c (14)", "higher_by_eV_an_atom": 0.0}, {"space_group": "P4_32_12 (96)", "higher_by_eV_an_atom": 0.0}], "phonons": {"atoms_in_the_supercell": 96, "highest_in_cm⁻¹_with_no_LO–TO_splitting": 460, "zero_point_energy_in_eV_an_atom": 0.047, "entropy_at_298_K_in_J/K_a_mole_of_formula_units": 77.0}}, "Kohn–Sham_gap_in_eV_on_the_k-mesh,_which_can_miss_the_band_edges_or_a_crossing": {"rev-vdW-DF2": 1.4, "r²SCAN+rVV10": 1.59, "optB88-vdW": 1.45, "RPBE": 1.49}, "run_times": ["rev-vdW-DF2 relaxation of a crystal, 3 runs (24 atoms): 15 to 23 s each on 16 vCPUs (AMD EPYC).", "rev-vdW-DF2 single point, with a search for lower electronic states, 3 runs (24 atoms): 22 to 31 s each on 16 vCPUs (AMD EPYC).", "r²SCAN+rVV10 single point, with a search for lower electronic states (24 atoms): 29 s on 16 vCPUs (AMD EPYC).", "optB88-vdW single point, with a search for lower electronic states (24 atoms): 23 s on 16 vCPUs (AMD EPYC).", "RPBE single point, with a search for lower electronic states (24 atoms): 24 s on 16 vCPUs (AMD EPYC).", "rev-vdW-DF2 forces for phonopy's finite displacements, in the DFT code (96 atoms): 282 s on 16 vCPUs (AMD EPYC)."]}